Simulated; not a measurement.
{"material": "I4₁/amd Sn(110) on R-3m ScAlCO(01-12)", "family": "metals on semiconductors and insulators", "design": {"substrate": "ScAlCO", "film": "Sn", "fit": 1}, "method": "One abrupt interface between two stoichiometric slabs in vacuum, at 0 K, with the film strained to the substrate. Indices are on the axes of each space group's standard setting. Each crystal was relaxed beforehand in r²SCAN+rVV10 in VASP. The learned potential PET-MAD ranked its faces and endings, and with D3 chose the arrangement, and but for magnetic metals and some other magnets set the film's thinning and inner displacements and each slab's far face, which DFT holds as they are. r²SCAN+rVV10 in our DFT code (PAW, 480 eV, dipole correction) relaxed up to 6 Å on each side of the interface, and the same atoms of each slab alone, for up to three pairs of endings. The values are those of the pair with the highest work of separation less the cost of its two cuts, which is the potential's less what the bare slabs gain in DFT. Band edges are those of the unstrained bulk crystals in HSE06, plus any spin–orbit shift from r²SCAN in VASP, lined up by the atoms' potentials in each slab's middle, and followed to the interface along any field there.", "check_against_measurements": {"summary": "The barriers were compared with published measurements on 249 pairs, whatever face was measured and with a pair's two barriers related by its measured gap, and were 0.45 eV off for electrons and 0.53 for holes (root mean square), with the largest misses on wide gaps. Their differences between two substrates under one metal beat predicting none, though for electrons only narrowly without the gaps of over 5 eV, but those between two metals on one substrate didn't: they were 0.44 eV off against 0.38, though 70% of those measured at 0.2 eV or more had the right sign. The works were compared with those of 62 pairs, mostly from liquid drops on ceramics or glass and then raised by 28% (the median by which the solid metals' calculated surface energies exceed their liquids' measured surface tensions), and were 0.76 J/m² too high on average, most of all on nitrides, SiC and diamond, and their differences were worse than predicting none (1.04 against 0.54 J/m²). The dipole is unchecked. Where two metals' barriers were calculated to differ by 0.65 eV or more, the measured difference was typically a third of that, so a ranking of metals is the calculation's, and may not hold in real contacts. The 25 electron barriers that were calculated at 0.6 eV or less, with 1.5 eV or more for holes, were 0.5 eV too low on average. About a fifth of the library was added after this comparison: most of its magnets, ordered alloys and semimetals, every crystal of over 24 atoms, and those with Pr, Nd or a noble gas. Eleven electron barriers with those metals, seven of them Cr's, were then 0.77 eV off, or 0.43 without Cr on BN, which was 2.2 eV too low. Three more were stopped unfinished.", "properties": {"electron barrier": {"bar": "missed, with an error in a change of substrate of 0.63 eV, against a bar of 0.40 and 1.31 for predicting no change", "least_change_taken_as_resolved": "0.65 eV"}, "hole barrier": {"bar": "missed, with an error in a change of substrate of 0.80 eV, against a bar of 0.40 and 1.71 for predicting no change", "least_change_taken_as_resolved": "0.8 eV"}}, "failed": {"a barrier's change between two metals on one substrate": "an error of 0.44 eV, against a bar of 0.40 and 0.38 for predicting no change", "work of separation": "an error in a change of 1.04 J/m², against a bar of 0.45 and 0.54 for predicting no change"}}, "known_limit": "Against measurements of liquid metals on crystals with a gap, this method's works of separation did worse than predicting no change. They are those of ideal, clean faces, and can be many times the measured ones, above all on diamond, SiC and nitrides. Our DFT code often warns that a k-mesh, which is shifted off Γ, lacks the crystal's symmetry. For 107 bulk crystals with that warning, the HSE06 gaps were within 0.1 eV of VASP's. Its effect on the slabs is untested.", "warnings": ["Nothing tests how far the two crystals would react in time, or whether this interface could be grown. Other faces, endings or oxygen contents can give very different values."], "caution": "Some of these results are doubtful; see the notes after them.", "substrate": {"formula": "ScAlCO", "space_group": "R-3m", "lattice_lengths_A": [3.268, 3.268, 30.049], "face": "(01-12)", "cells_in_the_ending": 1, "outer_planes_before_relaxing": "Al, O at 0.3 Å, C at 0.8 Å, Sc₂ at 1.5 Å (the cut goes through a plane of Al₂O, and leaves it partly filled, with Al)", "on_the_relaxed_bare_face": "each element's outermost atom lies at a depth of 0.0 Å for Al, 0.1 Å for O, 0.4 Å for C and 1.1 Å for Sc", "hse06_gap_eV": 1.17, "r2scan_rvv10_gap_without_spin_orbit_coupling_eV": 0.6, "spin_orbit_coupling_included": false, "bare_ionisation_energy_eV": 3.65, "bare_electron_affinity_eV": 2.48}, "film": {"formula": "Sn", "space_group": "I4_1/amd", "lattice_lengths_A": [5.836, 5.836, 3.185], "face": "(110)", "cells_in_the_ending": 1, "outer_planes_before_relaxing": "Sn, Sn at 2.1 Å", "note": "The lattice lengths are the unstrained crystal's, and the bare levels the strained film's.", "bare_work_function_eV": 4.56}, "fit": "5 cells of Sn(110) on 2 of ScAlCO(01-12), with [1-13] along [2-1-10], in 66.6 Å² and 158 atoms; the film is strained by +4.8% and −3.2% in the plane and −0.1% along its normal", "values": {"electron_barrier_eV": 0.61, "hole_barrier_eV": 0.56, "work_of_separation_J_per_m2": 1.34, "shortest_distance_across_A": 2.29, "interface_dipole_eV": 1.46}, "standard_errors": {}, "definitions": {"electron_barrier_eV": "The substrate's conduction edge less the Fermi level.", "hole_barrier_eV": "The Fermi level less the substrate's valence edge.", "work_of_separation_J_per_m2": "The energy to part the interface into two relaxed slabs, with the film still strained.", "shortest_distance_across_A": "The shortest distance between an atom of the substrate and one of the film.", "interface_dipole_eV": "How far joining raises the film's levels against the substrate's, from where a common vacuum level puts them."}, "search": ["the learned potential PET-MAD, with D3's dispersion, relaxed 32 placings, and has a work of separation of 1.29 J/m² for this one", "ScAlCO ends, before relaxing and in one cell of its face, in Al, O at 0.3 Å, C at 0.8 Å, Sc₂ at 1.5 Å (the cut goes through a plane of Al₂O, and leaves it partly filled, with Al)", "Sn ends, before relaxing and in one cell of its face, in Sn, Sn at 2.1 Å"], "other_endings": [], "bonding": "shortest distance across 2.29 Å (Sn–C, the film's atom first); contacts within 1.17 times their covalent radii and 0.7 Å of both atoms' shortest: Sn–C 6.0 per nm² at 2.29–2.49 Å, Sn–Al 3.0 per nm² at 2.84–2.86 Å", "structure": {"cell_A": [[6.537, 0.0, 0.0], [0.0, 10.192, 0.0], [0.0, 0.0, 48.0]], "symbols": "Al O C Sc Sc C O Al Al O C Sc Sc C O Al Al O C Sc Sc C O Al Al O C Sc Sc C O Al Al O C Sc Sc C O Al Al O C Sc Sc C O Al Al O C Sc Sc C O Al Al O C Sc Sc C O Al Al O C Sc Sc C O Al Al O C Sc Sc C O Al Al O C Sc Sc C O Al Al O C Sc Sc C O Al Al O C Sc Sc C O Al Al O C Sc Sc C O Al Al O C Sc Sc C O Al Al O C Sc Sc C O Al Sn Sn Sn Sn Sn Sn Sn Sn Sn Sn Sn Sn Sn Sn Sn Sn Sn Sn Sn Sn Sn Sn Sn Sn Sn Sn Sn Sn Sn Sn", "substrate_atoms": 128, "positions_from_the_learned_potential_A": [[0.0, 9.09, 7.2], [6.54, 7.31, 7.3], [1.63, 9.97, 7.65], [1.63, 6.6, 8.34], [6.54, 1.52, 8.33], [1.63, 2.94, 8.98], [0.0, 5.7, 9.42], [1.63, 9.67, 9.68], [6.54, 3.89, 9.72], [1.63, 7.84, 10.0], [0.0, 0.34, 10.42], [6.54, 6.98, 11.12], [1.63, 1.98, 11.11], [0.0, 3.58, 11.75], [1.63, 6.24, 12.22], [0.0, 10.18, 12.42], [1.63, 4.44, 12.54], [0.0, 8.38, 12.76], [1.63, 0.86, 13.22], [1.63, 7.57, 13.87], [0.0, 2.48, 13.87], [1.63, 4.09, 14.53], [0.0, 6.76, 14.99], [1.63, 0.51, 15.2], [0.0, 4.96, 15.33], [1.63, 8.9, 15.54], [0.0, 1.39, 16.0], [0.0, 8.1, 16.66], [1.63, 3.0, 16.66], [0.0, 4.61, 17.31], [1.63, 7.29, 17.77], [0.0, 1.04, 17.99], [1.63, 5.49, 18.11], [0.0, 9.43, 18.33], [1.63, 1.91, 18.78], [1.63, 8.62, 19.44], [0.0, 3.52, 19.44], [1.63, 5.14, 20.09], [0.0, 7.81, 20.55], [1.63, 1.56, 20.77], [3.27, 6.01, 20.89], [1.63, 9.95, 21.11], [0.0, 2.44, 21.56], [0.0, 9.14, 22.22], [1.63, 4.05, 22.22], [3.27, 5.66, 22.88], [1.63, 8.34, 23.33], [0.0, 2.08, 23.53], [1.63, 6.53, 23.67], [3.27, 0.28, 23.88], [1.63, 2.97, 24.3], [1.63, 9.67, 25.0], [0.0, 4.56, 24.97], [1.64, 6.17, 25.68], [6.53, 8.84, 26.1], [1.63, 2.6, 26.26], [3.27, 7.04, 26.44], [1.63, 0.82, 26.58], [6.54, 3.53, 27.05], [6.53, 10.16, 27.8], [1.64, 5.05, 27.74], [3.27, 6.66, 28.49], [1.63, 9.34, 28.65], [1.63, 7.62, 29.12], [3.27, 9.09, 7.2], [3.27, 7.31, 7.3], [4.9, 9.97, 7.65], [4.9, 6.6, 8.34], [3.27, 1.52, 8.33], [4.9, 2.94, 8.98], [3.27, 5.7, 9.42], [4.9, 9.67, 9.68], [3.27, 3.89, 9.72], [4.9, 7.84, 10.0], [3.27, 0.34, 10.42], [3.27, 6.98, 11.12], [4.9, 1.98, 11.11], [3.27, 3.58, 11.75], [4.9, 6.24, 12.22], [3.27, 10.18, 12.42], [4.9, 4.44, 12.54], [3.27, 8.38, 12.76], [4.9, 0.86, 13.22], [4.9, 7.57, 13.87], [3.27, 2.48, 13.87], [4.9, 4.09, 14.53], [3.27, 6.76, 14.99], [4.9, 0.51, 15.2], [3.27, 4.96, 15.33], [4.9, 8.9, 15.54], [3.27, 1.39, 16.0], [3.27, 8.1, 16.66], [4.9, 3.0, 16.66], [3.27, 4.61, 17.31], [4.9, 7.29, 17.77], [3.27, 1.04, 17.99], [4.9, 5.49, 18.11], [3.27, 9.43, 18.33], [4.9, 1.91, 18.78], [4.9, 8.62, 19.44], [3.27, 3.52, 19.44], [4.9, 5.14, 20.09], [3.27, 7.81, 20.55], [4.9, 1.56, 20.77], [6.54, 6.01, 20.89], [4.9, 9.95, 21.11], [3.27, 2.44, 21.56], [3.27, 9.14, 22.22], [4.9, 4.05, 22.22], [6.54, 5.66, 22.88], [4.9, 8.34, 23.33], [3.27, 2.08, 23.53], [4.9, 6.53, 23.67], [0.0, 0.28, 23.88], [4.9, 2.97, 24.31], [4.9, 9.68, 25.0], [3.27, 4.56, 24.97], [4.91, 6.16, 25.68], [3.27, 8.83, 26.1], [4.9, 2.6, 26.27], [0.0, 7.04, 26.43], [4.9, 0.82, 26.6], [3.27, 3.54, 27.04], [3.27, 10.15, 27.79], [4.9, 5.05, 27.75], [0.0, 6.67, 28.46], [4.9, 9.33, 28.68], [4.91, 7.61, 29.13], [3.85, 7.03, 40.8], [4.48, 4.99, 38.75], [2.53, 6.03, 36.67], [5.54, 6.22, 34.4], [3.19, 5.32, 30.56], [3.23, 2.68, 29.17], [6.46, 9.07, 40.8], [0.56, 7.03, 38.75], [5.15, 8.06, 36.67], [1.56, 7.91, 34.68], [4.82, 7.66, 31.97], [0.06, 5.36, 30.54], [5.16, 2.96, 40.8], [5.79, 0.91, 38.75], [3.84, 1.95, 36.67], [0.17, 1.65, 34.56], [4.74, 2.98, 32.17], [5.98, 0.26, 31.91], [2.54, 0.92, 40.8], [3.17, 9.07, 38.75], [1.22, 10.1, 36.67], [4.13, 10.0, 34.56], [2.37, 1.08, 32.48], [1.89, 8.38, 31.84], [1.23, 5.0, 40.8], [1.87, 2.95, 38.75], [6.45, 3.99, 36.67], [3.5, 4.08, 34.66], [0.91, 4.27, 33.31], [0.04, 2.7, 29.18]], "relaxed_positions_A": [[0.0, 9.09, 7.2], [6.54, 7.31, 7.3], [1.63, 9.97, 7.65], [1.63, 6.6, 8.34], [6.54, 1.52, 8.33], [1.63, 2.94, 8.98], [0.0, 5.7, 9.42], [1.63, 9.67, 9.68], [6.54, 3.89, 9.72], [1.63, 7.84, 10.0], [0.0, 0.34, 10.42], [6.54, 6.98, 11.12], [1.63, 1.98, 11.11], [0.0, 3.58, 11.75], [1.63, 6.24, 12.22], [0.0, 10.18, 12.42], [1.63, 4.44, 12.54], [0.0, 8.38, 12.76], [1.63, 0.86, 13.22], [1.63, 7.57, 13.87], [0.0, 2.48, 13.87], [1.63, 4.09, 14.53], [0.0, 6.76, 14.99], [1.63, 0.51, 15.2], [0.0, 4.96, 15.33], [1.63, 8.9, 15.54], [0.0, 1.39, 16.0], [0.0, 8.1, 16.66], [1.63, 3.0, 16.66], [0.0, 4.61, 17.31], [1.63, 7.29, 17.77], [0.0, 1.04, 17.99], [1.63, 5.49, 18.11], [0.0, 9.43, 18.33], [1.63, 1.91, 18.78], [1.63, 8.62, 19.44], [0.0, 3.52, 19.44], [1.63, 5.14, 20.09], [0.0, 7.81, 20.55], [1.63, 1.56, 20.77], [3.27, 6.01, 20.89], [1.63, 9.95, 21.11], [0.0, 2.44, 21.56], [0.0, 9.14, 22.22], [1.63, 4.05, 22.22], [3.27, 5.66, 22.88], [1.63, 8.34, 23.33], [0.0, 2.07, 23.53], [1.63, 6.54, 23.67], [3.27, 0.28, 23.88], [1.63, 2.98, 24.31], [1.63, 9.66, 25.02], [-0.0, 4.56, 24.97], [1.64, 6.17, 25.68], [6.53, 8.84, 26.1], [1.63, 2.59, 26.27], [3.27, 7.04, 26.44], [1.63, 0.82, 26.59], [6.54, 3.53, 27.05], [6.53, 10.16, 27.81], [1.63, 5.05, 27.74], [3.27, 6.64, 28.52], [1.63, 9.31, 28.63], [1.63, 7.62, 29.15], [3.27, 9.09, 7.2], [3.27, 7.31, 7.3], [4.9, 9.97, 7.65], [4.9, 6.6, 8.34], [3.27, 1.52, 8.33], [4.9, 2.94, 8.98], [3.27, 5.7, 9.42], [4.9, 9.67, 9.68], [3.27, 3.89, 9.72], [4.9, 7.84, 10.0], [3.27, 0.34, 10.42], [3.27, 6.98, 11.12], [4.9, 1.98, 11.11], [3.27, 3.58, 11.75], [4.9, 6.24, 12.22], [3.27, 10.18, 12.42], [4.9, 4.44, 12.54], [3.27, 8.38, 12.76], [4.9, 0.86, 13.22], [4.9, 7.57, 13.87], [3.27, 2.48, 13.87], [4.9, 4.09, 14.53], [3.27, 6.76, 14.99], [4.9, 0.51, 15.2], [3.27, 4.96, 15.33], [4.9, 8.9, 15.54], [3.27, 1.39, 16.0], [3.27, 8.1, 16.66], [4.9, 3.0, 16.66], [3.27, 4.61, 17.31], [4.9, 7.29, 17.77], [3.27, 1.04, 17.99], [4.9, 5.49, 18.11], [3.27, 9.43, 18.33], [4.9, 1.91, 18.78], [4.9, 8.62, 19.44], [3.27, 3.52, 19.44], [4.9, 5.14, 20.09], [3.27, 7.81, 20.55], [4.9, 1.56, 20.77], [6.54, 6.01, 20.89], [4.9, 9.95, 21.11], [3.27, 2.44, 21.56], [3.27, 9.14, 22.22], [4.9, 4.05, 22.22], [6.54, 5.66, 22.88], [4.9, 8.34, 23.33], [3.27, 2.08, 23.53], [4.9, 6.54, 23.67], [0.0, 0.28, 23.88], [4.9, 2.98, 24.31], [4.9, 9.67, 25.02], [3.27, 4.56, 24.97], [4.9, 6.17, 25.68], [3.27, 8.83, 26.11], [4.9, 2.59, 26.27], [0.0, 7.05, 26.44], [4.9, 0.82, 26.59], [3.27, 3.53, 27.04], [3.27, 10.16, 27.81], [4.9, 5.05, 27.73], [0.0, 6.67, 28.48], [4.9, 9.31, 28.68], [4.91, 7.61, 29.16], [3.78, 7.01, 40.86], [4.42, 4.97, 38.82], [2.47, 6.0, 36.73], [5.66, 6.19, 34.5], [3.15, 5.25, 30.58], [3.26, 2.67, 29.16], [6.4, 9.05, 40.86], [0.49, 7.0, 38.82], [5.08, 8.04, 36.73], [1.67, 7.94, 34.68], [4.74, 7.5, 32.01], [0.03, 5.34, 30.54], [5.09, 2.93, 40.86], [5.72, 0.89, 38.82], [3.77, 1.93, 36.73], [0.21, 1.69, 34.61], [4.8, 2.95, 32.3], [5.86, 0.12, 32.11], [2.48, 0.9, 40.86], [3.11, 9.04, 38.82], [1.16, 10.08, 36.73], [4.11, 10.0, 34.64], [2.36, 1.11, 32.55], [1.84, 8.42, 31.86], [1.17, 4.97, 40.86], [1.8, 2.93, 38.82], [6.39, 3.96, 36.73], [3.54, 4.1, 34.75], [1.02, 4.24, 33.3], [-0.0, 2.69, 29.18]], "largest_force_eV_per_A": 0.026}, "notes_on_the_results": {"warnings": ["ScAlCO's bare levels, and so the dipole, are those of its partly filled plane, and may be far from a real surface's. So may the line-up, where the crystals hardly bond.", "The joined cell has rearranged, moving an atom of Sn in Sn by 2.9 Å, and another search could end elsewhere.", "In the joined cell, through much of the slab of Sn, some distances between neighbours have changed by about 0.3 Å beyond any strain, so it may no longer have the structure that is named."]}, "run_times": ["structure search with the learned potential PET-MAD and D3 (158 atoms): 212 s on 16 vCPUs (Intel Xeon).", "r²SCAN+rVV10 potentials and edges of a bulk crystal in our DFT code (8 atoms): 5 s on 16 vCPUs (AMD EPYC).", "HSE06 band edges of a bulk crystal in our DFT code (8 atoms): 6 s on 16 vCPUs (AMD EPYC).", "r²SCAN+rVV10 relaxation of a slab in our DFT code, 3 runs (30 to 158 atoms): 29 to 462 s each on 16 vCPUs (AMD EPYC, Intel Xeon).", "r²SCAN+rVV10 single point of a slab in our DFT code (158 atoms): 477 s on 60 vCPUs (AMD EPYC).", "r²SCAN+rVV10 single point of a slab in our DFT code, 2 runs (30 to 128 atoms): 27 to 185 s each on 16 vCPUs (AMD EPYC)."]}